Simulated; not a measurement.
{"material": "P6₃/mmc MoS₂(0001) on R-3 ZnSnF₆(01-12)", "family": "junctions of semiconductors and insulators", "design": {"substrate": "ZnSnF6", "film": "MoS2", "fit": 1}, "method": "One abrupt interface between two stoichiometric slabs in vacuum, at 0 K, with the film strained to the substrate. Indices are on the axes of each space group's standard setting. Each crystal was relaxed beforehand in r²SCAN+rVV10 in VASP. The learned potential PET-MAD ranked its faces and endings, and with D3 chose the arrangement, and but for magnetic metals and some other magnets set the film's thinning and inner displacements and each slab's far face, which DFT holds as they are. r²SCAN+rVV10 in our DFT code (PAW, 480 eV, dipole correction) relaxed up to 6 Å on each side of the interface, and the same atoms of each slab alone, for up to three pairs of endings. The values are those of the pair with the highest work of separation less the cost of its two cuts, which is the potential's less what the bare slabs gain in DFT. Band edges are those of the unstrained bulk crystals in HSE06, plus any spin–orbit shift from r²SCAN in VASP, lined up by the atoms' potentials in each slab's middle, and followed to the interface along any field there.", "check_against_measurements": {"summary": "The valence offsets were compared with published measurements on 103 pairs, whatever face was measured, and the conduction offsets on 40, many of them derived from measured gaps. They were 0.91 and 0.93 eV off (root mean square). Half of the valence offsets were within 0.38 eV, but 19 missed by over 1 eV, and the worst by 3.9 eV. Sorted afterwards, those with a face that is said to be made neutral by a partly filled plane, or with a warning of a field, did no better than predicting no change, and those with a gap of over 6 eV were about 1.2 eV off. The work and the dipole are unchecked. About a fifth of the library was added after this comparison: most of its magnets, ordered alloys and semimetals, every crystal of over 24 atoms, and those with Pr, Nd or a noble gas.", "properties": {"valence offset": {"bar": "missed, with a mean error in a change of 0.92 eV, against a bar of 0.35 and 1.76 for predicting no change", "least_change_taken_as_resolved": "0.95 eV"}, "conduction offset": {"bar": "missed, with a mean error in a change of 0.70 eV, against a bar of 0.35 and 1.42 for predicting no change", "least_change_taken_as_resolved": "0.95 eV"}}}, "known_limit": "Our DFT code often warns that a k-mesh, which is shifted off Γ, lacks the crystal's symmetry. For 107 bulk crystals with that warning, the HSE06 gaps were within 0.1 eV of VASP's. Its effect on the slabs is untested.", "warnings": ["Nothing tests how far the two crystals would react in time, or whether this interface could be grown. Other faces, endings or oxygen contents can give very different values."], "caution": "Some of these results are doubtful; see the notes after them.", "substrate": {"formula": "ZnSnF6", "space_group": "R-3", "lattice_lengths_A": [5.0, 5.0, 13.991], "face": "(01-12)", "cells_in_the_ending": 1, "outer_planes_before_relaxing": "F, F₂ at 1.3 Å, ZnSn at 1.8 Å, F₂ at 2.4 Å (the cut goes through a plane of F₂, and leaves it partly filled, with F)", "on_the_relaxed_bare_face": "each element's outermost atom lies at a depth of 0.0 Å for F, 1.7 Å for Sn and 2.0 Å for Zn", "hse06_gap_eV": 6.33, "r2scan_rvv10_gap_without_spin_orbit_coupling_eV": 4.55, "spin_orbit_coupling_included": true, "bare_ionisation_energy_eV": 11.96, "bare_electron_affinity_eV": 5.64}, "film": {"formula": "MoS2", "space_group": "P6_3/mmc", "lattice_lengths_A": [3.175, 3.175, 12.402], "face": "(0001)", "cells_in_the_ending": 1, "outer_planes_before_relaxing": "S, Mo at 1.6 Å", "on_the_relaxed_bare_face": "each element's outermost atom lies at a depth of 0.0 Å for S and 1.5 Å for Mo", "note": "The lattice lengths are the unstrained crystal's, and the bare levels the strained film's.", "hse06_gap_eV": 1.45, "r2scan_rvv10_gap_without_spin_orbit_coupling_eV": 1.01, "spin_orbit_coupling_included": true, "bare_ionisation_energy_eV": 5.84, "bare_electron_affinity_eV": 4.39}, "fit": "6 cells of MoS₂(0001) on 2 of ZnSnF₆(01-12), with [1-100] along [01-1-1], in 54.8 Å² and 152 atoms; the film is strained by +5.0% and −0.3% in the plane and −0.6% along its normal", "values": {"valence_offset_eV": 5.95, "conduction_offset_eV": 1.07, "work_of_separation_J_per_m2": 0.19, "shortest_distance_across_A": 2.98, "interface_dipole_eV": -0.17, "alignment": "staggered (type II), with the lower conduction edge in ZnSnF₆ and the higher valence edge in MoS₂"}, "standard_errors": {"valence_offset_eV": 0.2, "conduction_offset_eV": 0.2, "interface_dipole_eV": 0.2}, "definitions": {"valence_offset_eV": "The film's valence edge less the substrate's.", "conduction_offset_eV": "The film's conduction edge less the substrate's.", "work_of_separation_J_per_m2": "The energy to part the interface into two relaxed slabs, with the film still strained.", "shortest_distance_across_A": "The shortest distance between an atom of the substrate and one of the film.", "interface_dipole_eV": "How far joining raises the film's levels against the substrate's, from where a common vacuum level puts them.", "standard_errors": "Rough allowances for tied endings, a field in a slab, charge in r²SCAN's bands or a semimetal's gap on the k-mesh. They aren't statistical, and leave out the method's own error."}, "search": ["the learned potential PET-MAD, with D3's dispersion, relaxed 32 placings, and has a work of separation of 0.32 J/m² for this one", "ZnSnF₆ ends, before relaxing and in one cell of its face, in F, F₂ at 1.3 Å, ZnSn at 1.8 Å, F₂ at 2.4 Å (the cut goes through a plane of F₂, and leaves it partly filled, with F)", "MoS₂ ends, before relaxing and in one cell of its face, in S, Mo at 1.6 Å"], "other_endings": [], "bonding": "shortest distance across 2.98 Å (S–F, the film's atom first); contacts within 1.17 times their covalent radii and 0.7 Å of both atoms' shortest: none", "structure": {"cell_A": [[0.0, 5.485, 0.0], [-10.0, 0.0, 0.0], [0.0, 0.0, 56.0]], "symbols": "F F F Zn Sn F F F F F F Zn Sn F F F F F F Zn Sn F F F F F F Zn Sn F F F F F F Zn Sn F F F F F F Zn Sn F F F F F F Zn Sn F F F F F F Zn Sn F F F F F F Zn Sn F F F F F F Zn Sn F F F S Mo S S Mo S S Mo S S Mo S S Mo S S Mo S S Mo S S Mo S S Mo S S Mo S S Mo S S Mo S S Mo S S Mo S S Mo S S Mo S S Mo S S Mo S S Mo S S Mo S S Mo S S Mo S S Mo S S Mo S", "substrate_atoms": 80, "positions_from_the_learned_potential_A": [[-1.79, 4.76, 6.81], [-3.51, 2.9, 8.07], [-4.15, 0.16, 8.12], [-9.99, 1.8, 8.76], [-2.52, 4.57, 8.56], [-0.96, 3.46, 9.14], [-1.63, 0.79, 9.15], [-3.17, 4.37, 10.43], [-4.21, 1.62, 10.57], [-0.87, 5.19, 11.81], [-1.59, 2.42, 11.81], [-2.5, 4.13, 12.36], [-0.0, 1.39, 12.36], [-3.39, 0.37, 12.9], [-4.13, 3.08, 12.91], [-0.74, 1.16, 14.19], [-1.76, 3.89, 14.22], [-3.37, 1.98, 15.5], [-4.11, 4.69, 15.5], [-0.0, 0.93, 16.04], [-2.5, 3.67, 16.04], [-0.89, 2.65, 16.59], [-1.63, 5.36, 16.59], [-3.24, 3.44, 17.87], [-4.26, 0.69, 17.9], [-0.87, 4.26, 19.18], [-1.61, 1.48, 19.18], [-2.5, 3.2, 19.73], [-10.0, 0.46, 19.7], [-3.43, 4.9, 20.31], [-4.11, 2.12, 20.31], [-0.79, 0.25, 21.51], [-1.77, 2.97, 21.67], [-3.33, 1.05, 23.03], [-4.02, 3.86, 22.97], [-5.01, 0.03, 23.28], [-2.43, 2.78, 23.52], [-0.82, 1.69, 24.03], [-1.45, 4.45, 24.06], [-3.15, 2.68, 25.3], [-6.79, 4.76, 6.81], [-8.51, 2.9, 8.07], [-9.15, 0.16, 8.12], [-4.99, 1.8, 8.76], [-7.52, 4.57, 8.56], [-5.96, 3.46, 9.14], [-6.63, 0.79, 9.15], [-8.17, 4.37, 10.43], [-9.21, 1.62, 10.57], [-5.87, 5.19, 11.81], [-6.59, 2.42, 11.81], [-7.5, 4.13, 12.36], [-5.0, 1.39, 12.36], [-8.39, 0.37, 12.9], [-9.13, 3.08, 12.91], [-5.74, 1.16, 14.19], [-6.76, 3.89, 14.22], [-8.37, 1.98, 15.5], [-9.11, 4.69, 15.5], [-5.0, 0.93, 16.04], [-7.5, 3.67, 16.04], [-5.89, 2.65, 16.59], [-6.63, 5.36, 16.59], [-8.24, 3.44, 17.87], [-9.26, 0.69, 17.9], [-5.87, 4.26, 19.18], [-6.61, 1.48, 19.18], [-7.5, 3.2, 19.73], [-5.0, 0.46, 19.7], [-8.43, 4.9, 20.31], [-9.11, 2.13, 20.31], [-5.79, 0.25, 21.51], [-6.78, 2.99, 21.67], [-8.33, 1.05, 22.97], [-9.01, 3.87, 23.02], [-0.0, 0.06, 23.29], [-7.43, 2.76, 23.52], [-5.82, 1.68, 24.0], [-6.45, 4.42, 24.09], [-8.15, 2.54, 25.29], [-5.86, 3.18, 49.19], [-4.19, 2.28, 47.65], [-5.86, 3.18, 46.11], [-4.19, 2.28, 43.06], [-5.86, 3.18, 41.53], [-4.19, 2.28, 39.99], [-5.85, 3.18, 36.9], [-4.19, 2.28, 35.36], [-5.85, 3.18, 33.83], [-4.2, 3.99, 30.83], [-5.86, 4.9, 29.3], [-4.21, 4.0, 27.77], [-9.19, 3.18, 49.19], [-7.52, 2.28, 47.65], [-9.19, 3.18, 46.11], [-7.52, 2.28, 43.06], [-9.19, 3.18, 41.53], [-7.52, 2.28, 39.99], [-9.19, 3.18, 36.9], [-7.52, 2.28, 35.36], [-9.19, 3.18, 33.83], [-7.53, 3.99, 30.83], [-9.19, 4.89, 29.3], [-7.52, 4.0, 27.77], [-7.52, 0.43, 49.19], [-5.86, 5.02, 47.65], [-7.52, 0.43, 46.11], [-5.86, 5.02, 43.06], [-7.52, 0.43, 41.53], [-5.86, 5.02, 39.99], [-7.52, 0.44, 36.9], [-5.85, 5.03, 35.36], [-7.52, 0.44, 33.83], [-5.86, 1.25, 30.83], [-7.52, 2.15, 29.29], [-5.86, 1.25, 27.75], [-2.52, 3.18, 49.19], [-0.86, 2.28, 47.65], [-2.52, 3.18, 46.11], [-0.86, 2.28, 43.06], [-2.52, 3.18, 41.53], [-0.86, 2.28, 39.99], [-2.52, 3.18, 36.9], [-0.85, 2.28, 35.36], [-2.52, 3.18, 33.83], [-0.86, 3.98, 30.83], [-2.54, 4.88, 29.3], [-0.86, 3.98, 27.76], [-0.86, 0.43, 49.19], [-9.19, 5.02, 47.65], [-0.86, 0.43, 46.11], [-9.19, 5.02, 43.06], [-0.86, 0.43, 41.53], [-9.19, 5.02, 39.99], [-0.85, 0.44, 36.9], [-9.19, 5.03, 35.36], [-0.85, 0.44, 33.83], [-9.2, 1.25, 30.83], [-0.86, 2.14, 29.29], [-9.2, 1.24, 27.76], [-4.19, 0.43, 49.19], [-2.52, 5.02, 47.65], [-4.19, 0.43, 46.11], [-2.52, 5.02, 43.06], [-4.19, 0.43, 41.53], [-2.52, 5.02, 39.99], [-4.19, 0.44, 36.9], [-2.52, 5.03, 35.36], [-4.19, 0.44, 33.83], [-2.53, 1.25, 30.83], [-4.2, 2.15, 29.29], [-2.53, 1.23, 27.77]], "relaxed_positions_A": [[-1.79, 4.76, 6.81], [-3.51, 2.9, 8.07], [-4.15, 0.16, 8.12], [-9.99, 1.8, 8.76], [-2.52, 4.57, 8.56], [-0.96, 3.46, 9.14], [-1.63, 0.79, 9.15], [-3.17, 4.37, 10.43], [-4.21, 1.62, 10.57], [-0.87, 5.19, 11.81], [-1.59, 2.42, 11.81], [-2.5, 4.13, 12.36], [0.0, 1.39, 12.36], [-3.39, 0.37, 12.9], [-4.13, 3.08, 12.91], [-0.74, 1.16, 14.19], [-1.76, 3.89, 14.22], [-3.37, 1.98, 15.5], [-4.11, 4.69, 15.5], [0.0, 0.93, 16.04], [-2.5, 3.67, 16.04], [-0.89, 2.65, 16.59], [-1.63, 5.36, 16.59], [-3.24, 3.44, 17.87], [-4.26, 0.69, 17.9], [-0.87, 4.26, 19.18], [-1.61, 1.48, 19.18], [-2.49, 3.2, 19.76], [-10.0, 0.46, 19.71], [-3.41, 4.92, 20.26], [-4.12, 2.13, 20.28], [-0.77, 0.24, 21.5], [-1.78, 2.96, 21.66], [-3.34, 1.07, 22.96], [-4.0, 3.88, 22.91], [-4.99, 0.03, 23.31], [-2.45, 2.77, 23.52], [-0.83, 1.7, 23.98], [-1.45, 4.44, 24.01], [-3.22, 2.65, 25.25], [-6.79, 4.76, 6.81], [-8.51, 2.9, 8.07], [-9.15, 0.16, 8.12], [-4.99, 1.8, 8.76], [-7.52, 4.57, 8.56], [-5.96, 3.46, 9.14], [-6.63, 0.79, 9.15], [-8.17, 4.37, 10.43], [-9.21, 1.62, 10.57], [-5.87, 5.19, 11.81], [-6.59, 2.42, 11.81], [-7.5, 4.13, 12.36], [-5.0, 1.39, 12.36], [-8.39, 0.37, 12.9], [-9.13, 3.08, 12.91], [-5.74, 1.16, 14.19], [-6.76, 3.89, 14.22], [-8.37, 1.98, 15.5], [-9.11, 4.69, 15.5], [-5.0, 0.93, 16.04], [-7.5, 3.67, 16.04], [-5.89, 2.65, 16.59], [-6.63, 5.36, 16.59], [-8.24, 3.44, 17.87], [-9.26, 0.69, 17.9], [-5.87, 4.26, 19.18], [-6.61, 1.48, 19.18], [-7.49, 3.2, 19.76], [-5.0, 0.46, 19.71], [-8.41, 4.92, 20.27], [-9.13, 2.14, 20.27], [-5.77, 0.24, 21.5], [-6.78, 2.98, 21.66], [-8.34, 1.07, 22.91], [-8.99, 3.89, 22.97], [0.01, 0.06, 23.31], [-7.44, 2.76, 23.52], [-5.82, 1.68, 23.95], [-6.44, 4.41, 24.04], [-8.21, 2.51, 25.24], [-5.87, 3.16, 49.28], [-4.21, 2.27, 47.74], [-5.87, 3.16, 46.2], [-4.21, 2.26, 43.15], [-5.87, 3.16, 41.62], [-4.21, 2.26, 40.08], [-5.87, 3.17, 36.99], [-4.2, 2.27, 35.45], [-5.87, 3.17, 33.91], [-4.21, 3.98, 30.82], [-5.87, 4.89, 29.3], [-4.21, 3.99, 27.77], [-9.2, 3.16, 49.28], [-7.54, 2.27, 47.74], [-9.21, 3.16, 46.2], [-7.54, 2.26, 43.15], [-9.2, 3.16, 41.62], [-7.54, 2.26, 40.08], [-9.2, 3.17, 36.99], [-7.54, 2.27, 35.45], [-9.2, 3.17, 33.91], [-7.54, 3.98, 30.82], [-9.2, 4.88, 29.3], [-7.53, 3.99, 27.77], [-7.54, 0.42, 49.28], [-5.87, 5.01, 47.74], [-7.54, 0.42, 46.2], [-5.87, 5.01, 43.15], [-7.54, 0.42, 41.62], [-5.87, 5.01, 40.08], [-7.54, 0.43, 36.99], [-5.87, 5.01, 35.45], [-7.54, 0.43, 33.91], [-5.87, 1.25, 30.82], [-7.54, 2.14, 29.29], [-5.87, 1.24, 27.75], [-2.54, 3.16, 49.28], [-0.87, 2.27, 47.74], [-2.54, 3.16, 46.2], [-0.87, 2.26, 43.15], [-2.54, 3.16, 41.62], [-0.87, 2.26, 40.08], [-2.54, 3.17, 36.99], [-0.87, 2.27, 35.45], [-2.54, 3.17, 33.91], [-0.87, 3.98, 30.82], [-2.54, 4.88, 29.3], [-0.87, 3.98, 27.76], [-0.87, 0.42, 49.28], [-9.21, 5.01, 47.74], [-0.87, 0.42, 46.2], [-9.21, 5.01, 43.15], [-0.87, 0.42, 41.62], [-9.21, 5.01, 40.08], [-0.87, 0.43, 36.99], [-9.2, 5.01, 35.45], [-0.87, 0.43, 33.91], [-9.2, 1.24, 30.82], [-0.87, 2.13, 29.29], [-9.21, 1.23, 27.76], [-4.2, 0.42, 49.28], [-2.54, 5.01, 47.74], [-4.21, 0.42, 46.2], [-2.54, 5.01, 43.15], [-4.2, 0.42, 41.62], [-2.54, 5.01, 40.08], [-4.2, 0.43, 36.99], [-2.54, 5.01, 35.45], [-4.2, 0.43, 33.91], [-2.54, 1.24, 30.82], [-4.2, 2.14, 29.29], [-2.53, 1.23, 27.77]], "largest_force_eV_per_A": 0.015}, "notes_on_the_results": {"warnings": ["ZnSnF₆'s bare levels, and so the dipole, are those of its partly filled plane, and may be far from a real surface's. So may the line-up, where the crystals hardly bond.", "In r²SCAN's narrower gaps the two crystals' bands overlap, so charge that passes between them may make the offsets too small.", "The joined cell has rearranged, moving an atom of S in MoS₂ by 1.7 Å, and another search could end elsewhere.", "Alone, the slab of MoS₂ has rearranged, moving an atom of S by 1.7 Å, much as in the joined cell. Its bare levels are that slab's, and the work is measured against it."]}, "run_times": ["structure search with the learned potential PET-MAD and D3 (152 atoms): 329 s on 16 vCPUs (AMD EPYC).", "r²SCAN+rVV10 potentials and edges of a bulk crystal in our DFT code, 2 runs (6 to 8 atoms): 4 to 5 s each on 16 vCPUs (AMD EPYC, Intel Xeon).", "HSE06 band edges of a bulk crystal in our DFT code, 2 runs (6 to 8 atoms): 6 to 13 s each on 16 vCPUs (AMD EPYC).", "r²SCAN+rVV10 relaxation of a slab in our DFT code, 3 runs (72 to 152 atoms): 51 to 502 s each on 16 vCPUs (AMD EPYC, Intel Xeon).", "r²SCAN+rVV10 single point of a slab in our DFT code, 3 runs (72 to 152 atoms): 17 to 90 s each on 16 vCPUs (AMD EPYC)."]}